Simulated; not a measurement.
{"formula": "Ba2AlSe4", "space_group": "P2_1/c", "property": "Bader charges", "method": {"name": "r²SCAN+rVV10, with Bader's analysis of the density", "program": "our DFT code", "known_error": "In our tests on over 100 crystals, our DFT code's and VASP's mean charges of an element differed by 0.01 e in the median, and by about 0.3 e at most, in perchlorates, where our DFT code's match a calculation with all the electrons."}, "notes": ["Sites are numbered by element in the order of the structure's list, and are given only where an element's atoms differ by 0.05 e or more.", "A Bader charge is not an oxidation state: in a salt it's usually smaller, and in an alloy it also counts how the atoms share the space.", "Our own script averages the atoms' charges, and gives any maximum of the density on a bond between two like atoms of a non-metal or metalloid to those atoms.", "The remaining notes are on the crystal's structure and ground state.", "The gap in r²SCAN+rVV10 is typically 20 to 30% too narrow, by our tests."], "values": {"mean_charges_e": {"Ba": 1.46, "Al": 2.23, "Se": -1.29}, "charges_of_unlike_sites_e": {"Se1": -1.43, "Se2": -1.48, "Se3": -0.72, "Se4": -0.72, "Se5": -1.52, "Se6": -1.51, "Se7": -1.47, "Se8": -1.46}, "mean_basin_volumes_Å3": {"Ba": 27.4, "Al": 6.1, "Se": 37.8}}, "structure": {"cell": {"a": 13.246, "b": 6.435, "c": 20.542, "beta": 104.23}, "sites": [["Ba", "4e", 0.0269, 0.2309, 0.1879], ["Ba", "4e", 0.1176, 0.2353, 0.4612], ["Ba", "4e", 0.3532, 0.7424, 0.4512], ["Ba", "4e", 0.3952, 0.2342, 0.2867], ["Al", "4e", 0.1958, 0.6836, 0.6001], ["Al", "4e", 0.384, 0.1794, 0.5983], ["Se", "4e", 0.0823, 0.7254, 0.166], ["Se", "4e", 0.1094, 0.7336, 0.4834], ["Se", "4e", 0.1878, 0.0476, 0.3258], ["Se", "4e", 0.1881, 0.0807, 0.825], ["Se", "4e", 0.2294, 0.1844, 0.126], ["Se", "4e", 0.3695, 0.689, 0.1162], ["Se", "4e", 0.3848, 0.2451, 0.4859], ["Se", "4e", 0.4601, 0.7336, 0.3224]], "relaxed_in": "r²SCAN+rVV10", "starting_structure": "a guess, made by putting other elements into another crystal's structure, and relaxing or resizing it with learned potentials"}, "ground_state": {"method": "r²SCAN+rVV10", "program": "our DFT code", "energy_above_hull_meV_per_atom": 0, "magnetic_order": "none"}, "run_times": {"this_property": ["Our DFT code, r²SCAN+rVV10 single point with Bader charges (56 atoms, 24 k-points): 2.5 min on 16 vCPUs (Intel Xeon)."]}}